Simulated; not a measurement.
{"material": "Fm-3m Co(100) on Pna2₁ LiB₃O₅(100)", "family": "metals on semiconductors and insulators", "design": {"substrate": "LiB3O5", "film": "Co Fm-3m", "fit": 1}, "method": "One abrupt interface between two stoichiometric slabs in vacuum, at 0 K, with the film strained to the substrate. Indices are on the axes of each space group's standard setting. Each crystal was relaxed beforehand in r²SCAN+rVV10 in VASP. The learned potential PET-MAD ranked its faces and endings, and with D3 chose the arrangement, and but for magnetic metals and some other magnets set the film's thinning and inner displacements and each slab's far face, which DFT holds as they are. r²SCAN+rVV10 in our DFT code (PAW, 480 eV, dipole correction) relaxed up to 6 Å on each side of the interface, and the same atoms of each slab alone, for up to three pairs of endings. The values are those of the pair with the highest work of separation less the cost of its two cuts, which is the potential's less what the bare slabs gain in DFT. Band edges are those of the unstrained bulk crystals in HSE06, plus any spin–orbit shift from r²SCAN in VASP, lined up by the atoms' potentials in each slab's middle, and followed to the interface along any field there.", "check_against_measurements": {"summary": "The barriers were compared with published measurements on 249 pairs, whatever face was measured and with a pair's two barriers related by its measured gap, and were 0.45 eV off for electrons and 0.53 for holes (root mean square), with the largest misses on wide gaps. Their differences between two substrates under one metal beat predicting none, though for electrons only narrowly without the gaps of over 5 eV, but those between two metals on one substrate didn't: they were 0.44 eV off against 0.38, though 70% of those measured at 0.2 eV or more had the right sign. The works were compared with those of 62 pairs, mostly from liquid drops on ceramics or glass and then raised by 28% (the median by which the solid metals' calculated surface energies exceed their liquids' measured surface tensions), and were 0.76 J/m² too high on average, most of all on nitrides, SiC and diamond, and their differences were worse than predicting none (1.04 against 0.54 J/m²). The dipole is unchecked. Where two metals' barriers were calculated to differ by 0.65 eV or more, the measured difference was typically a third of that, so a ranking of metals is the calculation's, and may not hold in real contacts. The 25 electron barriers that were calculated at 0.6 eV or less, with 1.5 eV or more for holes, were 0.5 eV too low on average. About a fifth of the library was added after this comparison: most of its magnets, ordered alloys and semimetals, every crystal of over 24 atoms, and those with Pr, Nd or a noble gas. Eleven electron barriers with those metals, seven of them Cr's, were then 0.77 eV off, or 0.43 without Cr on BN, which was 2.2 eV too low. Three more were stopped unfinished.", "properties": {"electron barrier": {"bar": "missed, with an error in a change of substrate of 0.63 eV, against a bar of 0.40 and 1.31 for predicting no change", "least_change_taken_as_resolved": "0.65 eV"}, "hole barrier": {"bar": "missed, with an error in a change of substrate of 0.80 eV, against a bar of 0.40 and 1.71 for predicting no change", "least_change_taken_as_resolved": "0.8 eV"}}, "failed": {"a barrier's change between two metals on one substrate": "an error of 0.44 eV, against a bar of 0.40 and 0.38 for predicting no change", "work of separation": "an error in a change of 1.04 J/m², against a bar of 0.45 and 0.54 for predicting no change"}}, "warnings": ["Only those faces of LiB₃O₅ that have small cells were tried, so it may have one of lower energy.", "Nothing tests how far the two crystals would react in time, or whether this interface could be grown. Other faces, endings or oxygen contents can give very different values."], "caution": "Some of these results are doubtful; see the notes after them.", "substrate": {"formula": "LiB3O5", "space_group": "Pna2_1", "lattice_lengths_A": [8.302, 7.328, 5.168], "face": "(100)", "cells_in_the_ending": 1, "outer_planes_before_relaxing": "O, B at 0.4 Å, BO at 0.7 Å, LiO₂ at 1.2 Å (the cut goes through a plane of O₂, and leaves it partly filled, with O)", "on_the_relaxed_bare_face": "each element's outermost atom lies at a depth of 0.0 Å for O, 0.5 Å for B and 1.2 Å for Li", "hse06_gap_eV": 8.42, "r2scan_rvv10_gap_without_spin_orbit_coupling_eV": 7.15, "spin_orbit_coupling_included": false, "bare_ionisation_energy_eV": 8.87, "bare_electron_affinity_eV": 0.45}, "film": {"formula": "Co", "space_group": "Fm-3m", "lattice_lengths_A": [3.502, 3.502, 3.502], "face": "(100)", "cells_in_the_ending": 1, "outer_planes_before_relaxing": "Co, Co at 1.8 Å", "note": "The lattice lengths are the unstrained crystal's, and the bare levels the strained film's.", "bare_work_function_eV": 4.44}, "fit": "6 cells of Co(100) on 1 of LiB₃O₅(100), with [011] along [001], in 37.9 Å² and 132 atoms; the film is strained by +4.3% and −1.4% in the plane and −1.6% along its normal", "values": {"electron_barrier_eV": 3.74, "hole_barrier_eV": 4.67, "work_of_separation_J_per_m2": 0.63, "shortest_distance_across_A": 2.1, "interface_dipole_eV": 0.24}, "standard_errors": {}, "definitions": {"electron_barrier_eV": "The substrate's conduction edge less the Fermi level.", "hole_barrier_eV": "The Fermi level less the substrate's valence edge.", "work_of_separation_J_per_m2": "The energy to part the interface into two relaxed slabs, with the film still strained.", "shortest_distance_across_A": "The shortest distance between an atom of the substrate and one of the film.", "interface_dipole_eV": "How far joining raises the film's levels against the substrate's, from where a common vacuum level puts them."}, "search": ["the learned potential PET-MAD, with D3's dispersion, relaxed 32 placings of 2 pairs of endings, and has a work of separation of 0.81 J/m² for this one", "LiB₃O₅ ends, before relaxing and in one cell of its face, in O, B at 0.4 Å, BO at 0.7 Å, LiO₂ at 1.2 Å (the cut goes through a plane of O₂, and leaves it partly filled, with O)", "the potential has no spin, and was given Ni in place of Co", "in the search, ferromagnetic Co kept its bulk's structure throughout"], "other_endings": ["in the same DFT with LiB₃O₅ ending in LiO, B at 1.1 Å, O₂ at 1.6 Å, BO at 2.3 Å (the cut goes through a plane of LiO₂, and leaves it partly filled, with LiO), which ranks 0.12 J/m² behind: electron barrier 2.07 eV, hole barrier 6.35 eV, dipole +1.65 eV and work of separation 0.56 J/m², with a bare ionisation energy of 9.14 eV for LiB₃O₅ and Co–O nearest across (its joined cell's furthest atom, of Li, moved 0.98 Å)"], "bonding": "shortest distance across 2.10 Å (Co–O, the film's atom first); contacts within 1.17 times their covalent radii and 0.7 Å of both atoms' shortest: Co–O 7.9 per nm² at 2.10–2.16 Å, Co–B 5.3 per nm² at 2.24–2.37 Å", "structure": {"cell_A": [[5.168, 0.0, 0.0], [0.0, 7.328, 0.0], [0.0, 0.0, 46.08]], "symbols": "O B B O O O Li O B B O Li O O O B B O O B B O O O Li O B B O Li O O O B B O O B B O O O Li O B B O Li O O O B B O O B B O O O Li O B B O Li O O O B B O O B B O O O Li O B B O Li O O O B B O Co Co Co Co Co Co Co Co Co Co Co Co Co Co Co Co Co Co Co Co Co Co Co Co Co Co Co Co Co Co Co Co Co Co Co Co Co Co Co Co Co Co", "substrate_atoms": 90, "positions_from_the_learned_potential_A": [[3.68, 0.76, 6.95], [2.97, 7.09, 7.52], [3.41, 2.06, 7.42], [4.26, 3.02, 7.64], [3.58, 5.86, 7.79], [1.71, 7.28, 8.04], [2.76, 4.11, 8.18], [2.06, 2.29, 7.85], [1.46, 1.24, 8.49], [4.42, 6.06, 8.87], [0.21, 5.12, 9.18], [5.06, 3.16, 9.31], [4.26, 7.16, 9.62], [0.8, 1.46, 9.65], [2.26, 4.6, 10.08], [1.23, 5.5, 10.05], [0.18, 0.37, 10.43], [1.19, 6.66, 10.76], [3.78, 2.99, 10.93], [2.86, 4.08, 11.31], [3.79, 1.84, 11.64], [4.81, 0.92, 11.66], [3.61, 5.17, 11.96], [1.8, 3.64, 12.22], [2.58, 6.84, 12.24], [2.73, 1.47, 12.46], [1.83, 2.45, 12.86], [4.41, 4.88, 13.02], [0.14, 5.86, 13.43], [5.16, 0.49, 13.65], [4.39, 3.69, 13.67], [1.03, 2.15, 13.93], [2.23, 6.41, 14.23], [1.22, 5.49, 14.24], [0.27, 3.25, 14.58], [1.22, 4.33, 14.94], [3.81, 0.67, 15.09], [2.86, 6.91, 15.45], [3.8, 1.83, 15.8], [4.82, 2.75, 15.81], [3.61, 5.82, 16.11], [1.8, 0.03, 16.37], [2.58, 4.15, 16.39], [2.73, 2.2, 16.61], [1.83, 1.21, 17.01], [4.41, 6.12, 17.17], [0.14, 5.13, 17.58], [5.16, 3.17, 17.8], [4.39, 7.3, 17.82], [1.03, 1.51, 18.08], [2.23, 4.58, 18.38], [1.22, 5.5, 18.39], [0.27, 0.42, 18.73], [1.22, 6.66, 19.09], [3.81, 2.99, 19.25], [2.86, 4.08, 19.6], [3.8, 1.83, 19.95], [4.82, 0.92, 19.96], [3.61, 5.17, 20.26], [1.8, 3.64, 20.52], [2.58, 6.84, 20.54], [2.73, 1.47, 20.76], [1.83, 2.45, 21.17], [4.41, 4.88, 21.32], [0.14, 5.86, 21.73], [5.16, 0.49, 21.95], [4.39, 3.69, 21.97], [1.04, 2.16, 22.24], [2.2, 6.43, 22.56], [1.2, 5.5, 22.55], [0.27, 3.25, 22.87], [1.2, 4.35, 23.27], [3.77, 0.68, 23.43], [2.8, 6.94, 23.77], [3.81, 1.83, 24.12], [4.83, 2.73, 24.11], [3.49, 5.84, 24.49], [1.74, 0.11, 24.66], [2.46, 4.17, 24.81], [2.78, 2.21, 25.0], [1.84, 1.26, 25.33], [4.31, 6.11, 25.53], [5.12, 5.07, 25.98], [5.07, 3.13, 26.05], [4.37, 0.01, 26.12], [1.0, 1.55, 26.4], [2.03, 4.4, 26.89], [1.05, 5.3, 26.83], [0.29, 0.42, 26.93], [1.24, 6.65, 27.25], [2.53, 4.25, 39.13], [3.82, 3.03, 37.41], [2.53, 4.25, 35.68], [3.82, 3.03, 33.96], [2.53, 4.25, 32.24], [3.82, 3.03, 30.52], [2.53, 4.25, 28.79], [2.53, 1.81, 39.13], [3.82, 0.59, 37.41], [2.53, 1.81, 35.68], [3.82, 0.59, 33.96], [2.53, 1.81, 32.24], [3.82, 0.59, 30.52], [2.53, 1.81, 28.79], [2.53, 6.7, 39.13], [3.82, 5.48, 37.41], [2.53, 6.7, 35.68], [3.82, 5.48, 33.96], [2.53, 6.7, 32.24], [3.82, 5.48, 30.52], [2.53, 6.7, 28.79], [5.11, 4.25, 39.13], [1.24, 3.03, 37.41], [5.11, 4.25, 35.68], [1.24, 3.03, 33.96], [5.11, 4.25, 32.24], [1.24, 3.03, 30.52], [5.11, 4.25, 28.79], [5.11, 1.81, 39.13], [1.24, 0.59, 37.41], [5.11, 1.81, 35.68], [1.24, 0.59, 33.96], [5.11, 1.81, 32.24], [1.24, 0.59, 30.52], [5.11, 1.81, 28.79], [5.11, 6.7, 39.13], [1.24, 5.48, 37.41], [5.11, 6.7, 35.68], [1.24, 5.48, 33.96], [5.11, 6.7, 32.24], [1.24, 5.48, 30.52], [5.11, 6.7, 28.79]], "relaxed_positions_A": [[3.68, 0.76, 6.95], [2.97, 7.09, 7.52], [3.41, 2.06, 7.42], [4.26, 3.02, 7.64], [3.58, 5.86, 7.79], [1.71, 7.28, 8.04], [2.76, 4.11, 8.18], [2.06, 2.29, 7.85], [1.46, 1.24, 8.49], [4.42, 6.06, 8.87], [0.21, 5.12, 9.18], [5.06, 3.16, 9.31], [4.26, 7.16, 9.62], [0.8, 1.46, 9.65], [2.26, 4.6, 10.08], [1.23, 5.5, 10.05], [0.18, 0.37, 10.43], [1.19, 6.66, 10.76], [3.78, 2.99, 10.93], [2.86, 4.08, 11.31], [3.79, 1.84, 11.64], [4.81, 0.92, 11.66], [3.61, 5.17, 11.96], [1.8, 3.64, 12.22], [2.58, 6.84, 12.24], [2.73, 1.47, 12.46], [1.83, 2.45, 12.86], [4.41, 4.88, 13.02], [0.14, 5.86, 13.43], [5.16, 0.49, 13.65], [4.39, 3.69, 13.67], [1.03, 2.15, 13.93], [2.23, 6.41, 14.23], [1.22, 5.49, 14.24], [0.27, 3.25, 14.58], [1.22, 4.33, 14.94], [3.81, 0.67, 15.09], [2.86, 6.91, 15.45], [3.8, 1.83, 15.8], [4.82, 2.75, 15.81], [3.61, 5.82, 16.11], [1.8, 0.03, 16.37], [2.58, 4.15, 16.39], [2.73, 2.2, 16.61], [1.83, 1.21, 17.01], [4.41, 6.12, 17.17], [0.14, 5.13, 17.58], [5.16, 3.17, 17.8], [4.39, 7.3, 17.82], [1.03, 1.51, 18.08], [2.23, 4.58, 18.38], [1.22, 5.5, 18.39], [0.27, 0.42, 18.73], [1.22, 6.66, 19.09], [3.81, 2.99, 19.25], [2.86, 4.08, 19.6], [3.8, 1.83, 19.95], [4.82, 0.92, 19.96], [3.61, 5.17, 20.26], [1.8, 3.64, 20.52], [2.58, 6.84, 20.54], [2.73, 1.47, 20.76], [1.83, 2.45, 21.17], [4.41, 4.88, 21.32], [0.14, 5.86, 21.73], [5.16, 0.49, 21.95], [4.39, 3.69, 21.97], [1.03, 2.16, 22.23], [2.22, 6.43, 22.53], [1.21, 5.5, 22.54], [0.28, 3.25, 22.88], [1.22, 4.34, 23.26], [3.78, 0.69, 23.4], [2.82, 6.94, 23.75], [3.82, 1.83, 24.13], [4.84, 2.74, 24.1], [3.52, 5.85, 24.45], [1.75, 0.1, 24.63], [2.54, 4.16, 24.8], [2.8, 2.2, 25.0], [1.84, 1.24, 25.33], [4.32, 6.11, 25.51], [5.15, 5.08, 25.94], [5.15, 3.16, 26.05], [4.37, -0.0, 26.11], [0.99, 1.54, 26.39], [2.11, 4.45, 26.72], [1.15, 5.36, 26.66], [0.28, 0.4, 26.97], [1.26, 6.64, 27.2], [2.54, 4.26, 39.18], [3.83, 3.03, 37.46], [2.54, 4.26, 35.74], [3.83, 3.03, 34.02], [2.54, 4.25, 32.3], [3.81, 3.03, 30.56], [2.53, 4.25, 28.77], [2.54, 1.81, 39.18], [3.83, 0.59, 37.46], [2.54, 1.81, 35.74], [3.83, 0.59, 34.02], [2.54, 1.81, 32.3], [3.84, 0.59, 30.57], [2.54, 1.82, 28.93], [2.54, 6.7, 39.18], [3.83, 5.48, 37.46], [2.54, 6.7, 35.74], [3.83, 5.48, 34.02], [2.54, 6.7, 32.3], [3.8, 5.48, 30.55], [2.53, 6.73, 28.94], [5.12, 4.26, 39.18], [1.25, 3.03, 37.46], [5.12, 4.26, 35.74], [1.25, 3.03, 34.02], [5.12, 4.25, 32.29], [1.27, 3.04, 30.57], [5.09, 4.24, 28.98], [5.12, 1.81, 39.18], [1.25, 0.59, 37.46], [5.12, 1.81, 35.74], [1.25, 0.59, 34.02], [5.11, 1.82, 32.3], [1.24, 0.6, 30.6], [5.14, 1.81, 28.85], [5.12, 6.7, 39.18], [1.25, 5.48, 37.46], [5.12, 6.7, 35.74], [1.25, 5.48, 34.02], [5.12, 6.69, 32.3], [1.28, 5.47, 30.59], [5.14, 6.7, 28.94]], "largest_force_eV_per_A": 0.075}, "notes_on_the_results": {"known_limit": "Against measurements of liquid metals on crystals with a gap, this method's works of separation did worse than predicting no change. They are those of ideal, clean faces, and can be many times the measured ones, above all on diamond, SiC and nitrides. ", "warnings": ["LiB₃O₅'s bare levels, and so the dipole, are those of its partly filled plane, and may be far from a real surface's. So may the line-up, where the crystals hardly bond."]}, "run_times": ["structure search with the learned potential PET-MAD and D3 (132 atoms): 737 s on 16 vCPUs (AMD EPYC).", "r²SCAN+rVV10 potentials and edges of a bulk crystal in our DFT code (36 atoms): 8 s on 16 vCPUs (AMD EPYC).", "HSE06 band edges of a bulk crystal in our DFT code (36 atoms): 11 s on 60 vCPUs (AMD EPYC).", "r²SCAN+rVV10 relaxation of a slab in our DFT code, 5 runs (42 to 132 atoms): 42 to 2,360 s each on 16 vCPUs (AMD EPYC, Intel Xeon).", "r²SCAN+rVV10 single point of a slab in our DFT code, 5 runs (42 to 132 atoms): 27 to 616 s each on 16 vCPUs (AMD EPYC, Intel Xeon)."]}